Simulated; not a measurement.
{"formula": "GaAsS4", "space_group": "P2_1/c", "property": "Bader charges", "method": {"name": "r²SCAN+rVV10, with Bader's analysis of the density", "program": "our DFT code", "known_error": "In our tests on over 100 crystals, our DFT code's and VASP's mean charges of an element differed by 0.01 e in the median, and by about 0.3 e at most, in perchlorates, where our DFT code's match a calculation with all the electrons."}, "notes": ["A Bader charge is not an oxidation state: in a salt it's usually smaller, and in an alloy it also counts how the atoms share the space.", "Our own script averages the atoms' charges, and gives any maximum of the density on a bond between two like atoms of a non-metal or metalloid to those atoms.", "The remaining notes are on the crystal's structure and ground state.", "The gap in r²SCAN+rVV10 is typically 20 to 30% too narrow, by our tests."], "structure": {"cell": {"a": 8.299, "b": 7.953, "c": 12.043, "beta": 133.14}, "sites": [["Ga", "4e", 0.1293, 0.0328, 0.3845], ["As", "4e", 0.1393, 0.2417, 0.6449], ["S", "4e", 0.2189, 0.7255, 0.9997], ["S", "4e", 0.2451, 0.011, 0.7772], ["S", "4e", 0.2504, 0.2284, 0.0261], ["S", "4e", 0.2807, 0.0297, 0.2825]], "relaxed_in": "r²SCAN+rVV10", "starting_structure": "a guess, made by putting other elements into another crystal's structure, and relaxing or resizing it with learned potentials"}, "values": {"mean_charges_e": {"Ga": 1.31, "As": 1.17, "S": -0.62}, "mean_basin_volumes_Å3": {"Ga": 12.2, "As": 14.3, "S": 29.6}}, "ground_state": {"method": "r²SCAN+rVV10", "program": "our DFT code", "energy_above_hull_meV_per_atom": 75, "magnetic_order": "none"}, "run_times": {"this_property": ["Our DFT code, r²SCAN+rVV10 single point with Bader charges (24 atoms, 72 k-points): 23 s on 16 vCPUs (AMD EPYC)."]}}